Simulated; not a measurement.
{"series": "Paramagnetic pairs with Al on a site of Zr in monoclinic ZrO₂, at the charge -1", "what_changes": "its partner (a small v is a vacancy)", "about": "These values are gathered from the members' own records, and the series may have further members that aren't given here. A pair of members is compared in the methods that have both. The methods disagree on it if two put it in opposite orders, each by more than any stated margin, and it's otherwise too close to tell if one is within that margin. Signs are counted likewise. A percentage is null where the mean size is within the margin. Agreement between methods doesn't show that they're right.", "quantities": [{"quantity": "the principal hyperfine coupling of ¹⁷O, for the shell and along the axis where it's largest in HSE06, in MHz", "methods_and_checks": ["These are calculated by DFT in VASP, in HSE06, a dielectric-dependent PBE0, r²SCAN and PBEsol, all at HSE06's static structure, with no spin–orbit coupling. Even in the hybrids, a small isotropic part can be off by tens of per cent or more for that reason, as each record's tests on radicals show. Each cell has one k-point. For the same spin density a coupling goes as 1/S. Against measured couplings, HSE06's median error in size was 7% for nuclei other than transition-metal guests' own, which passed our check, and 39% for those, which missed it: d³ and d⁵ ions were too small, and the d⁷ and d⁸ ions of Co, Ni and Cu too large."], "members": [{"member": "Al_Zr, S = 1/2", "note": "a small coupling of Zr is rough; never the lowest charge", "HSE06": -293.0, "DD-PBE0": -282.0, "r²SCAN": -317.0, "PBEsol": -219.0}, {"member": "Cl_O, S = 1/2", "note": "on site 2 of O's 2 kinds (3 Zr at a mean 2.09 Å in the crystal); a small coupling of Zr is rough; the PAW file's error in its metal's a is large", "HSE06": -11.9, "DD-PBE0": -11.8, "r²SCAN": -15.5, "PBEsol": -8.94}, {"member": "F_i, S = 1/2", "note": "a small coupling of Zr is rough; never the lowest charge", "HSE06": -255.0, "DD-PBE0": -246.0, "r²SCAN": -277.0, "PBEsol": -203.0}, {"member": "Ga_Zr, S = 1/2", "note": "a small coupling of Zr is rough; never the lowest charge", "HSE06": -292.0, "DD-PBE0": -283.0, "r²SCAN": -324.0, "PBEsol": -221.0}, {"member": "H_i, S = 1/2", "note": "a small coupling of Zr is rough; the PAW file's error in its metal's a is large; never the lowest charge", "HSE06": -11.5, "DD-PBE0": -11.4, "r²SCAN": -14.4, "PBEsol": -8.44}, {"member": "La_Zr, S = 1/2", "note": "a small coupling of Zr is rough; never the lowest charge", "HSE06": -229.0, "DD-PBE0": -222.0, "r²SCAN": -245.0, "PBEsol": -186.0}, {"member": "N_O, S = 1/2", "note": "on site 2 of O's 2 kinds (3 Zr at a mean 2.09 Å in the crystal); a small coupling of Zr is rough; never the lowest charge", "HSE06": -20.7, "DD-PBE0": -20.7, "r²SCAN": -24.1, "PBEsol": -22.4}, {"member": "Sc_Zr, S = 1/2", "note": "a small coupling of Zr is rough; never the lowest charge", "HSE06": -310.0, "DD-PBE0": -303.0, "r²SCAN": -344.0, "PBEsol": -223.0}, {"member": "Ta_Zr, S = 1/2", "note": "a small coupling of Zr is rough; the PAW file's error in its metal's a is large", "HSE06": 8.54, "DD-PBE0": 8.36, "r²SCAN": 5.03, "PBEsol": 7.41}, {"member": "Y_Zr, S = 1/2", "note": "a small coupling of Zr is rough; never the lowest charge", "HSE06": -235.0, "DD-PBE0": -227.0, "r²SCAN": -252.0, "PBEsol": -185.0}], "agreement": {"margin": 1.0, "all methods": {"on_each_member's_sign": {"agree": 10, "disagree": 0}, "on_each_pair's_order": {"agree": 42, "disagree": 0, "too_close_to_tell": 3}}, "DD-PBE0 against HSE06": {"on_each_member's_sign": {"agree": 10, "disagree": 0}, "on_each_pair's_order": {"agree": 43, "disagree": 0, "too_close_to_tell": 2}, "mean_difference": 5.1, "mean_absolute_difference_as_percent_of_the_mean_size": 3.1, "mean_absolute_difference_in_changes_between_members_as_percent_of_their_mean_size": 3.3}, "r²SCAN against HSE06": {"on_each_member's_sign": {"agree": 10, "disagree": 0}, "on_each_pair's_order": {"agree": 43, "disagree": 0, "too_close_to_tell": 2}, "mean_difference": -15.8, "mean_absolute_difference_as_percent_of_the_mean_size": 9.5, "mean_absolute_difference_in_changes_between_members_as_percent_of_their_mean_size": 9.2}, "PBEsol against HSE06": {"on_each_member's_sign": {"agree": 10, "disagree": 0}, "on_each_pair's_order": {"agree": 42, "disagree": 0, "too_close_to_tell": 3}, "mean_difference": 38.0, "mean_absolute_difference_as_percent_of_the_mean_size": 23.2, "mean_absolute_difference_in_changes_between_members_as_percent_of_their_mean_size": 26.2}}}, {"quantity": "the principal hyperfine coupling of ⁹¹Zr, for the shell and along the axis where it's largest in HSE06, in MHz", "methods_and_checks": ["These are calculated by DFT in VASP, in HSE06, a dielectric-dependent PBE0, r²SCAN and PBEsol, all at HSE06's static structure, with no spin–orbit coupling. Even in the hybrids, a small isotropic part can be off by tens of per cent or more for that reason, as each record's tests on radicals show. Each cell has one k-point. For the same spin density a coupling goes as 1/S. Against measured couplings, HSE06's median error in size was 7% for nuclei other than transition-metal guests' own, which passed our check, and 39% for those, which missed it: d³ and d⁵ ions were too small, and the d⁷ and d⁸ ions of Co, Ni and Cu too large."], "members": [{"member": "Al_Zr, S = 1/2", "note": "a small coupling of Zr is rough; never the lowest charge", "HSE06": -3.74, "DD-PBE0": -4.46, "r²SCAN": -3.47, "PBEsol": -5.32}, {"member": "Cl_O, S = 1/2", "note": "on site 2 of O's 2 kinds (3 Zr at a mean 2.09 Å in the crystal); a small coupling of Zr is rough; the PAW file's error in its metal's a is large", "HSE06": 76.0, "DD-PBE0": 76.7, "r²SCAN": 59.3, "PBEsol": 48.4}, {"member": "F_i, S = 1/2", "note": "a small coupling of Zr is rough; never the lowest charge", "HSE06": 14.3, "DD-PBE0": 14.1, "r²SCAN": 12.5, "PBEsol": 10.5}, {"member": "Ga_Zr, S = 1/2", "note": "a small coupling of Zr is rough; never the lowest charge", "HSE06": 8.78, "DD-PBE0": 8.22, "r²SCAN": 8.41, "PBEsol": 6.51}, {"member": "H_i, S = 1/2", "note": "a small coupling of Zr is rough; the PAW file's error in its metal's a is large; never the lowest charge", "HSE06": 84.9, "DD-PBE0": 88.7, "r²SCAN": 67.2, "PBEsol": 51.5}, {"member": "La_Zr, S = 1/2", "note": "a small coupling of Zr is rough; never the lowest charge", "HSE06": 15.2, "DD-PBE0": 14.6, "r²SCAN": 13.3, "PBEsol": 11.0}, {"member": "N_O, S = 1/2", "note": "on site 2 of O's 2 kinds (3 Zr at a mean 2.09 Å in the crystal); a small coupling of Zr is rough; never the lowest charge", "HSE06": 17.9, "DD-PBE0": 17.9, "r²SCAN": 19.0, "PBEsol": 16.0}, {"member": "Sc_Zr, S = 1/2", "note": "a small coupling of Zr is rough; never the lowest charge", "HSE06": 11.2, "DD-PBE0": 10.1, "r²SCAN": 10.5, "PBEsol": 9.05}, {"member": "Ta_Zr, S = 1/2", "note": "a small coupling of Zr is rough; the PAW file's error in its metal's a is large", "HSE06": 19.5, "DD-PBE0": 21.4, "PBEsol": 20.6}, {"member": "Y_Zr, S = 1/2", "note": "a small coupling of Zr is rough; never the lowest charge", "HSE06": 14.8, "DD-PBE0": 13.2, "r²SCAN": 12.1, "PBEsol": 9.47}]}]}